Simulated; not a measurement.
{"property": "how strain changes a point defect's energies", "host": "wurtzite ZnO", "formula": "ZnO", "defect": "Al on a site of Zn paired with Na on a site of Zn", "symbol": "Al_Zn–Na_Zn", "method": "Plane-wave PAW DFT, in a supercell of 140 sites with one k-point away from Γ, Gaussian smearing of 0.01 eV and no symmetry, at 0 K and without vibrations, dispersion or spin–orbit coupling. Each charge starts from its own lowest site, structure and spin, which a search of many sites, rebonded shapes and random moves had found in r²SCAN and HSE06, without strain and with an older build. HSE06 relaxed the atoms to 0.005 eV/Å without strain, and to 0.01 at each strain of the series. DD-r²SCAN and r²SCAN each moved the atoms again, without strain. Each method has its own lattice and elastic constants, and its cutoff's middle is 510 eV in HSE06, 570 eV in DD-r²SCAN and 570 eV in r²SCAN. DD-r²SCAN is a dielectric-dependent global hybrid on r²SCAN, whose 23.1% of exact exchange is the inverse of r²SCAN's optical permittivity. Each relaxed cell was searched for lower electronic states. A strained one starts from the unstrained structure and magnetic order, so another form may come lower under strain. Dipoles come from the stress less the perfect supercell's, averaged over the defect's own symmetry.", "known_error": "Against measurements, and as a share of their mean size, HSE06 missed the volumes of 12 dopants in Si, Ge, GaAs and diamond by 20% on average, the pressure shifts of 16 levels in Si, Ge, GaAs and InP by 19%, and the traceless dipoles of 6 defects in Si and diamond by 26%, with every clear sign right. Most of those levels' shifts are largely the band's own. No other host was checked, and so no oxide or nitride.", "definitions": "Strain and stress are positive in tension. The conventional cell's a lies along x and its b in the plane of x and y, and tensors are listed as xx, yy, zz, yz, xz and xy. The elastic dipole is minus the formation energy's slope in the strain, with the atoms' chemical potentials fixed. The relaxation volume is that energy's slope in the pressure, where 1 Å³ is 6.24 meV/GPa. It's the crystal's change of volume at a fixed number of sites. An atom's listed neighbours are only its nearest, and may leave out bonds that are over about a tenth longer. Under biaxial strain the crystal is a film on the named plane with a free face, and under uniaxial stress a bar along the named direction with free sides, both by linear elasticity. Slopes are for the printed orientation under each equivalent plane or direction. The series takes at each sign the one that lowers the energy most, as if the defect could turn. The values hold only for the printed form and its copies under the host's symmetry. Any form on an unlike site or along an unlike bond (basal instead of along c, or the reverse) wasn't strained, though it can lie close in energy and have slopes of the other sign.", "notes": [], "host_crystal": {"space_group": "P6_3mc", "a_b_c_Å": {"HSE06": [3.249, 3.249, 5.221], "DD-r²SCAN": [3.226, 3.226, 5.176], "r²SCAN": [3.236, 3.236, 5.211]}, "volume_per_atom_Å3": {"HSE06": 11.94, "DD-r²SCAN": 11.66, "r²SCAN": 11.81}, "bulk_modulus_GPa": {"HSE06": 145, "DD-r²SCAN": 158, "r²SCAN": 150}, "elastic_constants_in_HSE06_GPa": {"C11": 213, "C12": 121, "C13": 105, "C33": 219, "C44": 43, "C66": 46}, "band_gap_eV": {"HSE06": 2.52, "DD-r²SCAN": 3.41, "r²SCAN": 1.26}, "gap_under_pressure_meV_per_GPa": {"HSE06": 16.1, "DD-r²SCAN": 15.4, "r²SCAN": 10.3}}, "states": [{"charge": 0, "net_spin_μB": 0, "structure_in_HSE06": {"point_group_within_0.1_Å": "1", "in_words": "One Na has 4 O at 2.18 to 2.24 Å, and lies on a site of Zn, which in the perfect crystal has 4 neighbours at a mean 1.98 Å. One Al has 4 O at 1.75 to 1.80 Å, and lies on a site of Zn, which in the perfect crystal has 4 neighbours at a mean 1.98 Å. The host's other largest moves are O by 0.31 Å.", "nearest_atoms_Å": ["Al 1.65 0.00 0.00", "Na -1.65 0.00 0.00", "O 0.30 -0.93 -0.61", "O 1.62 0.01 1.80", "O 3.15 -0.82 -0.55", "O 1.62 1.71 -0.55", "O -1.64 2.08 -0.67", "O -3.44 -1.03 -0.68", "O -1.64 0.02 2.20"]}, "Bader_charges_and_volumes_in_HSE06": "Na +0.86 e and 7.9 Å³; Al +2.55 e and 3.6 Å³; the perfect host's O -1.31 e and 13.4 Å³; the perfect host's Zn +1.31 e and 10.4 Å³", "elastic_dipole_eV": {"HSE06": [2.3, 0.9, 0.0, 0.0, 0.0, -0.1], "DD-r²SCAN": [2.4, 1.0, 0.0, 0.0, -0.1, -0.1], "r²SCAN": [2.4, 1.0, 0.1, 0.0, 0.0, -0.1]}, "relaxation_volume_Å3": {"HSE06": 1.2, "DD-r²SCAN": 1.1, "r²SCAN": 1.2}, "slopes_of_the_formation_energy": {"meV_per_%_of_biaxial_strain": {"(0 0 1)": {"HSE06": -32, "DD-r²SCAN": -34, "r²SCAN": -34}}, "meV_per_%_of_strain_under_uniaxial_stress": {"[1 0 0]": {"HSE06": -20, "DD-r²SCAN": -20, "r²SCAN": -19}, "[1 1 0]": {"HSE06": -3, "DD-r²SCAN": -3, "r²SCAN": -2}, "[0 1 0]": {"HSE06": -5, "DD-r²SCAN": -5, "r²SCAN": -5}}}}], "agreement_of_the_methods": "Each of the defect's volumes and slopes has 3 methods. Of the 3 that aren't close to zero, they agree on every sign, and their range is a median 7% of the largest size.", "series_in_HSE06": {"hydrostatic_pressure": {"volume_change_%": [-1.5, 0.0, 1.5], "pressure_GPa": [2.25, 0.0, -2.1], "band_gap_eV": [2.559, 2.524, 2.489], "charge_0": {"change_in_formation_energy_meV": [14, 0, -18], "mean_distance_from_Na_to_its_4_nearest_O_Å": [2.185, 2.202, 2.219], "mean_distance_from_Al_to_its_4_nearest_O_Å": [1.781, 1.787, 1.793]}}, "biaxial_strain_on_(0 0 1)": {"strain_%": [-2.0, -1.0, 0.0, 1.0, 2.0], "stress_GPa": [-4.88, -2.39, 0.0, 2.27, 4.43], "volume_change_per_unit_strain": 1.04, "band_gap_eV": [2.508, 2.519, 2.524, 2.523, 2.516], "charge_0": {"change_in_formation_energy_meV": [54, 29, 0, -35, -75], "mean_distance_from_Na_to_its_4_nearest_O_Å": [2.175, 2.188, 2.202, 2.217, 2.234], "mean_distance_from_Al_to_its_4_nearest_O_Å": [1.778, 1.783, 1.787, 1.791, 1.796]}}, "uniaxial_stress_along_[1 0 0]_unless_another_is_named": {"strain_%": [-1.0, 0.0, 1.0], "stress_GPa": [-1.33, 0.0, 1.3], "volume_change_per_unit_strain": 0.29, "band_gap_eV": [2.506, 2.524, 2.507], "charge_0": {"direction": ["[1 1 0]", null, "[1 0 0]"], "change_in_formation_energy_meV": [2, 0, -20], "mean_distance_from_Na_to_its_4_nearest_O_Å": [2.199, 2.202, 2.208], "mean_distance_from_Al_to_its_4_nearest_O_Å": [1.786, 1.787, 1.788]}}}, "run_times": ["HSE06 relaxation and search for lower states of the perfect supercell, in the DFT code (140 atoms): 24 s on one H200.", "HSE06 relaxation and search for lower states, in the DFT code (140 atoms): 26 s on one H100.", "HSE06 relaxations and searches for lower states under strain of the perfect supercell, in the DFT code (140 atoms): 40 s on one H100.", "HSE06 relaxations and searches for lower states under strain of the perfect supercell, in the DFT code, 3 runs (140 atoms): 40 to 72 s each on one H200.", "HSE06 relaxations and searches for lower states under strain, in the DFT code (140 atoms): 162 s on one H100.", "DD-r²SCAN relaxation and search for lower states of the perfect supercell, in the DFT code (140 atoms): 31 s on one H200.", "DD-r²SCAN relaxation and search for lower states, in the DFT code (140 atoms): 35 s on one H100.", "r²SCAN relaxation and search for lower states of the perfect supercell, in the DFT code (140 atoms): 112 s on 8 vCPUs (AMD EPYC).", "r²SCAN relaxation and search for lower states, in the DFT code (140 atoms): 162 s on 8 vCPUs (AMD EPYC 9755)."]}